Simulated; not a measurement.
{"series": "Adsorption of compounds of C on 4H-SiC(0001), with one H on each top Si atom", "what_changes": "the ligands", "about": "These values are gathered from the members' own records, and the series may have further members that aren't given here. A pair of members is compared in the methods that have both. The methods disagree on it if two put it in opposite orders, each by more than any stated margin, and it's otherwise too close to tell if one is within that margin. Signs are counted likewise. A percentage is null where the mean size is within the margin. Agreement between methods doesn't show that they're right.", "quantities": [{"quantity": "adsorption energy, in eV", "methods_and_checks": ["Plane-wave PAW DFT, with one adsorbate in a periodic slab's cell. A learned potential proposed the poses, r²SCAN+rVV10 relaxed the best, and the other functionals took its lowest structure, which they relaxed again on metals and left as it was elsewhere, so another form may be lower in them. Each value is for the lowest structure found in which the adsorbate stays whole, counted from the clean slab and the free adsorbate, and is negative for binding. A member that reacted in every start, or in effect in its lowest structure, is missing. Reactions weren't searched for and no barrier was calculated, so a member with no remark on a lower product may be only metastable too. Members can also differ in their cell, as each one's coverage shows, and unlike surfaces in their slab's thickness and in how fully they're ended."], "members": [{"member": "CH4", "note": "1.0 per nm²; no bond to the surface; its class is unchecked against measurements", "r²SCAN+rVV10": -0.09, "rev-vdW-DF2": -0.09, "RPBE-D3": -0.11, "HSE06-D3": -0.13, "ωB97M-V": -0.11}, {"member": "CHF3", "note": "1.0 per nm²; no bond to the surface; its class is unchecked against measurements", "r²SCAN+rVV10": -0.14, "rev-vdW-DF2": -0.12, "RPBE-D3": -0.13, "HSE06-D3": -0.15, "ωB97M-V": -0.16}, {"member": "CF4", "note": "1.0 per nm²; no bond to the surface; its class is unchecked against measurements", "r²SCAN+rVV10": -0.14, "rev-vdW-DF2": -0.12, "RPBE-D3": -0.1, "HSE06-D3": -0.13, "ωB97M-V": -0.16}], "agreement": {"margin": 0.05, "all methods": {"on_each_member's_sign": {"agree": 3, "disagree": 0}, "on_each_pair's_order": {"agree": 0, "disagree": 0, "too_close_to_tell": 3}}, "rev-vdW-DF2 against r²SCAN+rVV10": {"on_each_member's_sign": {"agree": 3, "disagree": 0}, "on_each_pair's_order": {"agree": 0, "disagree": 0, "too_close_to_tell": 3}, "mean_difference": 0.0133, "mean_absolute_difference_as_percent_of_the_mean_size": 10.8, "mean_absolute_difference_in_changes_between_members_as_percent_of_their_mean_size": null}, "RPBE-D3 against r²SCAN+rVV10": {"on_each_member's_sign": {"agree": 3, "disagree": 0}, "on_each_pair's_order": {"agree": 0, "disagree": 0, "too_close_to_tell": 3}, "mean_difference": 0.01, "mean_absolute_difference_as_percent_of_the_mean_size": 18.9, "mean_absolute_difference_in_changes_between_members_as_percent_of_their_mean_size": null}, "HSE06-D3 against r²SCAN+rVV10": {"on_each_member's_sign": {"agree": 3, "disagree": 0}, "on_each_pair's_order": {"agree": 0, "disagree": 0, "too_close_to_tell": 3}, "mean_difference": -0.0133, "mean_absolute_difference_as_percent_of_the_mean_size": 16.2, "mean_absolute_difference_in_changes_between_members_as_percent_of_their_mean_size": null}, "ωB97M-V against r²SCAN+rVV10": {"on_each_member's_sign": {"agree": 3, "disagree": 0}, "on_each_pair's_order": {"agree": 0, "disagree": 0, "too_close_to_tell": 3}, "mean_difference": -0.02, "mean_absolute_difference_as_percent_of_the_mean_size": 16.2, "mean_absolute_difference_in_changes_between_members_as_percent_of_their_mean_size": null}}}]}